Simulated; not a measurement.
{"property": "wetting of a surface by a metal: the energies of its first pseudomorphic layers", "metal": "Au", "substrate": "W(110)", "series": ["Whole layers on W(110), by the metal", "Whole layers of Au, by the substrate"], "slab": "The slab was cut from the bulk crystal, and its lowest 2 atoms are held. Its cell has 8 atoms.", "method": "Plane-wave PAW DFT, with a dipole correction, a 17×15 k-mesh and 0.15 eV of Gaussian smearing, from which the energies are extrapolated to none. r²SCAN+rVV10 (cutoff 450 eV) chose the structures. PBEsol (420 eV), rev-vdW-DF2 (420 eV) and RPBE (420 eV) relaxed those again wherever they give a value, with no wider search. Each of these has its own lattice constant. In the DFT code each final energy had a search for lower electronic states with collinear spins, which doesn't try every magnetic order. There is no spin–orbit, zero-point or thermal term, and no vibrations were calculated. The free atom is in each method's lowest state, which needn't be the real atom's.", "search": "Each layer has one atom in the face's smallest cell. It was relaxed from each deep hollow of the best stack so far. Each method then relaxed the best again from a shifted start with no symmetry, while the other places may be saddles. The buried layer began as the first, with its atom and the substrate's top one swapped. The face's smallest cell allows nothing with a longer period, such as a slightly denser or looser layer, a dislocation, a ripple, or an alloy or antiferromagnetic order within a layer, any of which could lie lower. The clean face is unreconstructed too, which favours wetting where the real one reconstructs.", "definitions": "A layer's energy is the best stack's with it less the best without it, for each atom, over the unstrained bulk metal. If the first is negative, a whole layer is lower than large islands on this bare surface, so the metal wets it in equilibrium. If it's positive, this pseudomorphic layer alone doesn't wet.", "known_errors": "This method missed our own mark against measurements. In r²SCAN+rVV10 the first layer's sign gave the observed growth in 29 of 35 pairs, and wrongly said 'wets' in 1 and 'does not wet' in 5, while guessing that metals alone are wetted gets 29. Most of the latter misses are cobalt's. Real growth needn't be in equilibrium, and no nitride or carbide was among those pairs. On twelve of their own faces, metals' layers, which should be zero, were within 0.04 eV of it (about 1% of their cohesive energies). The smallest cell can hold a layer that isn't stable. Growing a stack layer by layer can miss a lower one. ", "layers'_energies_over_the_bulk_metal_eV": {"layer 1": {"r²SCAN+rVV10": -0.58, "PBEsol": -0.64, "rev-vdW-DF2": -0.61, "RPBE": -0.61}, "layer 2": {"r²SCAN+rVV10": -0.09, "PBEsol": -0.07, "rev-vdW-DF2": -0.07, "RPBE": -0.07}, "layer 3": {"r²SCAN+rVV10": 0.03, "PBEsol": 0.03, "rev-vdW-DF2": 0.04, "RPBE": 0.04}}, "agreement_on_the_sign": {"layer 1": "all 4 methods agree", "layer 2": "all 4 methods agree", "layer 3": "too close to tell, as a value is within 0.04 eV of zero"}, "first_layer's_change_of_the_surface_energy_J_per_m2": {"r²SCAN+rVV10": -1.32, "PBEsol": -1.45, "rev-vdW-DF2": -1.37, "RPBE": -1.35}, "first_layer's_binding_against_free_atoms_eV": {"r²SCAN+rVV10": 4.4, "PBEsol": 4.37, "rev-vdW-DF2": 3.98, "RPBE": 3.07}, "first_layer_buried_under_the_substrate's_top_layer_over_lying_on_it_eV": {"r²SCAN+rVV10": 1.73, "PBEsol": 1.63, "rev-vdW-DF2": 1.63, "RPBE": 1.7}, "free_atom's_unpaired_electrons": {"r²SCAN+rVV10": 1.0, "PBEsol": 1.0, "rev-vdW-DF2": 1.0, "RPBE": 1.0}, "bulk_metal_cohesive_energy_eV": {"r²SCAN+rVV10": 3.82, "PBEsol": 3.73, "rev-vdW-DF2": 3.37, "RPBE": 2.46}, "in_r²SCAN+rVV10": {"surface_cell_ang": [[2.738, 0.0], [1.825, 2.581]], "bulk_metal": "fcc, with a = 4.101 Å", "principal_strains_of_the_layers_percent": {"against its own fcc (111)": [9.0, -11.0], "against bcc (110) at the same volume per atom": [-2.9, -2.9]}, "clean_slab": {"work_function_eV": 4.96}, "with 1 layer": {"neighbours_beneath_from_the_first_layer_up": ["2 W at 2.86 Å and 1 W at 2.88 Å"], "bader_charges_from_the_first_layer_up_e": [-0.31], "Hirshfeld_moments_from_the_first_layer_up_muB": [0.0], "top_layer's_d_band_centre_within_-10_to_8_eV_of_the_Fermi_level_eV": -4.3, "work_function_eV": 5.02, "atoms_ang": ["W 0.000 0.000 2.000", "W 0.913 1.291 4.236", "W 0.000 0.000 6.477", "W 0.913 1.290 8.710", "W -0.001 0.000 10.952", "W 0.911 1.291 13.185", "W -0.005 0.002 15.421", "W 0.900 1.299 17.606", "Au 2.245 2.283 19.930"]}, "with 2 layers": {"neighbours_beneath_from_the_first_layer_up": ["3 W at 2.85 Å", "2 Au at 2.93 Å and 1 Au at 2.94 Å"], "bader_charges_from_the_first_layer_up_e": [-0.26, -0.06], "Hirshfeld_moments_from_the_first_layer_up_muB": [0.0, 0.0], "top_layer's_d_band_centre_within_-10_to_8_eV_of_the_Fermi_level_eV": -3.8, "work_function_eV": 5.08, "atoms_ang": ["W 0.000 0.000 2.000", "W 0.913 1.291 4.236", "W -0.002 0.001 6.476", "W 0.909 1.292 8.710", "W -0.005 0.002 10.951", "W 0.907 1.293 13.185", "W -0.012 0.006 15.418", "W 0.878 1.312 17.619", "Au 2.244 2.281 19.919", "Au 3.595 3.262 22.324"]}, "with 3 layers": {"neighbours_beneath_from_the_first_layer_up": ["2 W at 2.84 Å and 1 W at 2.86 Å", "3 Au at 2.92 Å", "2 Au at 2.94 Å and 1 Au at 2.98 Å"], "top_layer's_other_places_over_this_one_eV": {"1 Au at 2.93 Å, 1 Au at 2.94 Å and 1 Au at 3.03 Å, and straight above Au at a depth of 4.83 Å": 0.01}, "bader_charges_from_the_first_layer_up_e": [-0.27, -0.01, -0.03], "Hirshfeld_moments_from_the_first_layer_up_muB": [0.0, 0.0, 0.0], "top_layer's_d_band_centre_within_-10_to_8_eV_of_the_Fermi_level_eV": -3.69, "work_function_eV": 5.27, "atoms_ang": ["W 0.000 0.000 2.000", "W 0.913 1.291 4.236", "W -0.001 0.000 6.475", "W 0.911 1.290 8.708", "W -0.002 -0.002 10.949", "W 0.911 1.287 13.183", "W -0.007 -0.001 15.417", "W 0.888 1.303 17.620", "Au 2.239 2.279 19.916", "Au 3.613 3.248 22.306", "Au 4.937 4.246 24.738"]}, "with the buried layer": {"top_atoms_ang": ["W 0.909 1.292 13.184", "W -0.018 0.011 15.386", "Au 1.270 1.035 17.727", "W 1.662 2.695 20.037"]}}, "run_times": ["r²SCAN+rVV10 relaxation of a bulk metal in the DFT code, 2 runs (1 atoms): 8 to 9 s each on 8 vCPUs (AMD EPYC).", "r²SCAN+rVV10 relaxation of a clean slab (8 atoms): 81 s on 16 vCPUs (AMD EPYC).", "r²SCAN+rVV10 relaxation of whole layers, with the search for lower states, in the DFT code, 10 runs (9 to 11 atoms): 159 to 345 s each on 8 vCPUs (AMD EPYC).", "r²SCAN+rVV10 relaxation of whole layers from a shifted start, with no symmetry, in the DFT code, 4 runs (9 to 11 atoms): 46 to 173 s each on 8 vCPUs (AMD EPYC).", "PBEsol relaxation of a bulk metal in the DFT code, 2 runs (1 atoms): 7 to 8 s each on 8 vCPUs (AMD EPYC).", "PBEsol relaxation of a clean slab (8 atoms): 12 s on 16 vCPUs (AMD EPYC).", "PBEsol relaxation of whole layers, with the search for lower states, in the DFT code, 4 runs (9 to 11 atoms): 71 to 182 s each on 8 vCPUs (AMD EPYC).", "PBEsol relaxation of whole layers from a shifted start, with no symmetry, in the DFT code, 4 runs (9 to 11 atoms): 33 to 119 s each on 8 vCPUs (AMD EPYC).", "rev-vdW-DF2 relaxation of a bulk metal in the DFT code, 2 runs (1 atoms): 7 to 12 s each on 8 vCPUs (AMD EPYC).", "rev-vdW-DF2 relaxation of a clean slab (8 atoms): 13 s on 16 vCPUs (AMD EPYC).", "rev-vdW-DF2 relaxation of whole layers, with the search for lower states, in the DFT code, 4 runs (9 to 11 atoms): 83 to 131 s each on 8 vCPUs (AMD EPYC).", "rev-vdW-DF2 relaxation of whole layers from a shifted start, with no symmetry, in the DFT code, 4 runs (9 to 11 atoms): 39 to 113 s each on 8 vCPUs (AMD EPYC).", "RPBE relaxation of a bulk metal in the DFT code, 2 runs (1 atoms): 7 s each on 8 vCPUs (AMD EPYC).", "RPBE relaxation of a clean slab (8 atoms): 15 s on 16 vCPUs (AMD EPYC).", "RPBE relaxation of whole layers, with the search for lower states, in the DFT code, 4 runs (9 to 11 atoms): 75 to 249 s each on 8 vCPUs (AMD EPYC).", "RPBE relaxation of whole layers from a shifted start, with no symmetry, in the DFT code, 4 runs (9 to 11 atoms): 32 to 150 s each on 8 vCPUs (AMD EPYC).", "r²SCAN+rVV10 single point of a clean slab, with the search for lower states, in the DFT code (8 atoms): 69 s on 16 vCPUs (AMD EPYC).", "r²SCAN+rVV10 states of a free atom in the DFT code (1 atoms): 21 s on 8 vCPUs (AMD EPYC).", "PBEsol single point of a clean slab, with the search for lower states, in the DFT code (8 atoms): 36 s on 16 vCPUs (AMD EPYC).", "PBEsol states of a free atom in the DFT code (1 atoms): 10 s on 8 vCPUs (AMD EPYC).", "rev-vdW-DF2 single point of a clean slab, with the search for lower states, in the DFT code (8 atoms): 37 s on 16 vCPUs (AMD EPYC).", "rev-vdW-DF2 states of a free atom in the DFT code (1 atoms): 17 s on 8 vCPUs (AMD EPYC).", "RPBE single point of a clean slab, with the search for lower states, in the DFT code (8 atoms): 39 s on 16 vCPUs (AMD EPYC).", "RPBE states of a free atom in the DFT code (1 atoms): 9 s on 8 vCPUs (AMD EPYC)."]}